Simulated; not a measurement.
{"material": "Pm-3m LaB₆(111) on R-3m YOF(0001)", "family": "metals on semiconductors and insulators", "design": {"substrate": "YOF", "film": "LaB6", "fit": 1}, "method": "One abrupt interface between two stoichiometric slabs in vacuum, at 0 K, with the film strained to the substrate. Indices are on the axes of each space group's standard setting. Each crystal was relaxed beforehand in r²SCAN+rVV10 in VASP. The learned potential PET-MAD ranked its faces and endings, and with D3 chose the arrangement, and but for magnetic metals and some other magnets set the film's thinning and inner displacements and each slab's far face, which DFT holds as they are. r²SCAN+rVV10 in our DFT code (PAW, 480 eV, dipole correction) relaxed up to 6 Å on each side of the interface, and the same atoms of each slab alone, for up to three pairs of endings. The values are those of the pair with the highest work of separation less the cost of its two cuts, which is the potential's less what the bare slabs gain in DFT. Band edges are those of the unstrained bulk crystals in HSE06, plus any spin–orbit shift from r²SCAN in VASP, lined up by the atoms' potentials in each slab's middle, and followed to the interface along any field there.", "check_against_measurements": {"summary": "The barriers were compared with published measurements on 249 pairs, whatever face was measured and with a pair's two barriers related by its measured gap, and were 0.45 eV off for electrons and 0.53 for holes (root mean square), with the largest misses on wide gaps. Their differences between two substrates under one metal beat predicting none, though for electrons only narrowly without the gaps of over 5 eV, but those between two metals on one substrate didn't: they were 0.44 eV off against 0.38, though 70% of those measured at 0.2 eV or more had the right sign. The works were compared with those of 62 pairs, mostly from liquid drops on ceramics or glass and then raised by 28% (the median by which the solid metals' calculated surface energies exceed their liquids' measured surface tensions), and were 0.76 J/m² too high on average, most of all on nitrides, SiC and diamond, and their differences were worse than predicting none (1.04 against 0.54 J/m²). The dipole is unchecked. Where two metals' barriers were calculated to differ by 0.65 eV or more, the measured difference was typically a third of that, so a ranking of metals is the calculation's, and may not hold in real contacts. The 25 electron barriers that were calculated at 0.6 eV or less, with 1.5 eV or more for holes, were 0.5 eV too low on average. About a fifth of the library was added after this comparison: most of its magnets, ordered alloys and semimetals, every crystal of over 24 atoms, and those with Pr, Nd or a noble gas. Eleven electron barriers with those metals, seven of them Cr's, were then 0.77 eV off, or 0.43 without Cr on BN, which was 2.2 eV too low. Three more were stopped unfinished.", "properties": {"electron barrier": {"bar": "missed, with an error in a change of substrate of 0.63 eV, against a bar of 0.40 and 1.31 for predicting no change", "least_change_taken_as_resolved": "0.65 eV"}, "hole barrier": {"bar": "missed, with an error in a change of substrate of 0.80 eV, against a bar of 0.40 and 1.71 for predicting no change", "least_change_taken_as_resolved": "0.8 eV"}}, "failed": {"a barrier's change between two metals on one substrate": "an error of 0.44 eV, against a bar of 0.40 and 0.38 for predicting no change", "work of separation": "an error in a change of 1.04 J/m², against a bar of 0.45 and 0.54 for predicting no change"}}, "known_limit": "Against measurements of liquid metals on crystals with a gap, this method's works of separation did worse than predicting no change. They are those of ideal, clean faces, and can be many times the measured ones, above all on diamond, SiC and nitrides. Our DFT code often warns that a k-mesh, which is shifted off Γ, lacks the crystal's symmetry. For 107 bulk crystals with that warning, the HSE06 gaps were within 0.1 eV of VASP's. Its effect on the slabs is untested.", "warnings": ["Nothing tests how far the two crystals would react in time, or whether this interface could be grown. Other faces, endings or oxygen contents can give very different values."], "substrate": {"formula": "YOF", "space_group": "R-3m", "lattice_lengths_A": [3.786, 3.786, 18.832], "face": "(0001)", "cells_in_the_ending": 1, "outer_planes_before_relaxing": "F, Y at 1.0 Å, O at 1.6 Å", "on_the_relaxed_bare_face": "each element's outermost atom lies at a depth of 0.0 Å for F, 1.1 Å for Y and 1.6 Å for O", "hse06_gap_eV": 6.66, "r2scan_rvv10_gap_without_spin_orbit_coupling_eV": 5.47, "spin_orbit_coupling_included": true, "bare_ionisation_energy_eV": 7.53, "bare_electron_affinity_eV": 0.88}, "film": {"formula": "LaB6", "space_group": "Pm-3m", "lattice_lengths_A": [4.148, 4.148, 4.148], "face": "(111)", "cells_in_the_ending": 1, "outer_planes_before_relaxing": "B₃, La at 0.5 Å, B₃ at 1.0 Å, B₃ at 2.4 Å", "on_the_relaxed_bare_face": "each element's outermost atom lies at a depth of 0.0 Å for B and 0.5 Å for La", "note": "The lattice lengths are the unstrained crystal's, and the bare levels the strained film's.", "bare_work_function_eV": 3.94}, "fit": "3 cells of LaB₆(111) on 7 of YOF(0001), with [11-2] along [41-50], in 86.9 Å² and 231 atoms; the film is strained by −1.4% and −1.4% in the plane and +0.9% along its normal", "values": {"electron_barrier_eV": 2.31, "hole_barrier_eV": 4.35, "work_of_separation_J_per_m2": 0.5, "shortest_distance_across_A": 2.54, "interface_dipole_eV": 0.75}, "standard_errors": {}, "definitions": {"electron_barrier_eV": "The substrate's conduction edge less the Fermi level.", "hole_barrier_eV": "The Fermi level less the substrate's valence edge.", "work_of_separation_J_per_m2": "The energy to part the interface into two relaxed slabs, with the film still strained.", "shortest_distance_across_A": "The shortest distance between an atom of the substrate and one of the film.", "interface_dipole_eV": "How far joining raises the film's levels against the substrate's, from where a common vacuum level puts them."}, "search": ["the learned potential PET-MAD, with D3's dispersion, relaxed 32 placings, and has a work of separation of 0.59 J/m² for this one", "YOF ends, before relaxing and in one cell of its face, in F, Y at 1.0 Å, O at 1.6 Å", "LaB₆ ends, before relaxing and in one cell of its face, in B₃, La at 0.5 Å, B₃ at 1.0 Å, B₃ at 2.4 Å"], "other_endings": [], "bonding": "shortest distance across 2.54 Å (La–F, the film's atom first); contacts within 1.17 times their covalent radii and 0.7 Å of both atoms' shortest: La–F 3.5 per nm² at 2.54–2.56 Å", "structure": {"cell_A": [[-1.893, 9.836, 0.0], [-7.572, -6.558, 0.0], [0.0, 0.0, 44.8]], "symbols": "F Y O O Y F F Y O O Y F F Y O O Y F F Y O O Y F F Y O O Y F F Y O O Y F F Y O O Y F F Y O O Y F F Y O O Y F F Y O O Y F F Y O O Y F F Y O O Y F F Y O O Y F F Y O O Y F F Y O O Y F F Y O O Y F F Y O O Y F F Y O O Y F F Y O O Y F F Y O O Y F F Y O O Y F B B B La B B B B B B La B B B B B B La B B B B B B La B B B B B B La B B B B B B La B B B B B B La B B B B B B La B B B B B B La B B B B B B La B B B B B B La B B B B B B La B B B B B B La B B B B B B La B B B B B B La B B B", "substrate_atoms": 126, "positions_from_the_learned_potential_A": [[-3.78, -2.18, 7.24], [-5.68, -1.09, 8.3], [-5.68, -3.28, 8.88], [-5.68, -1.09, 10.56], [-7.57, 0.0, 11.12], [-3.79, -2.19, 12.18], [-3.79, -0.0, 13.54], [-3.79, -2.19, 14.59], [-5.68, -1.09, 15.14], [-3.79, -2.19, 16.86], [-5.68, -1.09, 17.41], [-5.68, -3.28, 18.46], [-5.71, -1.1, 19.87], [-7.6, -0.01, 20.87], [-3.79, -2.19, 21.4], [-3.8, 0.02, 23.07], [-3.79, -2.19, 23.61], [-5.57, -1.12, 24.64], [-5.68, 1.1, 7.24], [-7.57, 2.19, 8.3], [-7.57, 0.0, 8.88], [-7.57, 2.19, 10.56], [-0.0, 0.0, 11.12], [-5.68, 1.09, 12.18], [-5.68, 3.28, 13.54], [-5.68, 1.09, 14.59], [-7.57, 2.19, 15.14], [-5.68, 1.09, 16.86], [-7.57, 2.19, 17.41], [-7.57, 0.0, 18.46], [-7.57, 2.19, 19.85], [-7.57, -6.53, 20.87], [-5.73, 1.08, 21.46], [-5.58, 3.25, 23.21], [-5.74, 1.05, 23.67], [-7.58, 2.19, 24.7], [-1.89, 1.1, 7.24], [-3.79, 2.19, 8.3], [-3.78, 0.0, 8.88], [-3.79, 2.19, 10.56], [-5.68, 3.28, 11.12], [-1.89, 1.09, 12.18], [-1.89, 3.28, 13.54], [-1.89, 1.09, 14.59], [-3.79, 2.19, 15.14], [-1.89, 1.09, 16.86], [-3.79, 2.19, 17.41], [-3.79, 0.0, 18.46], [-3.79, 2.18, 19.86], [-5.65, 3.26, 20.87], [-1.9, 1.14, 21.48], [-1.89, 3.28, 23.47], [-1.97, 1.03, 23.73], [-3.96, 1.64, 25.16], [-3.78, 4.38, 7.24], [-5.68, 5.46, 8.3], [-5.68, 3.28, 8.88], [-5.68, 5.47, 10.56], [-5.68, -3.28, 11.12], [-3.79, 4.37, 12.18], [-3.79, 6.56, 13.54], [-3.79, 4.37, 14.59], [-5.68, 5.46, 15.14], [-3.79, 4.37, 16.86], [-5.68, 5.46, 17.41], [-5.68, 3.28, 18.46], [-5.66, 5.44, 19.87], [-5.69, -3.29, 20.84], [-3.74, 4.35, 21.49], [-3.76, 6.55, 23.08], [-3.8, 4.47, 23.74], [-5.71, 5.58, 24.66], [-7.57, 4.38, 7.24], [-7.57, -4.37, 8.3], [-9.46, 3.28, 8.88], [-7.57, -4.37, 10.56], [-1.89, 3.28, 11.12], [-7.57, 4.37, 12.18], [-5.68, -3.28, 13.54], [-7.57, 4.37, 14.59], [-7.57, -4.37, 15.14], [-7.57, 4.37, 16.86], [-7.57, -4.37, 17.41], [-9.47, 3.28, 18.46], [-7.56, -4.37, 19.86], [-1.89, 3.28, 20.88], [-7.53, 4.33, 21.45], [-5.7, -3.3, 23.07], [-7.5, 4.35, 23.67], [-7.02, -4.29, 25.16], [-7.57, -2.18, 7.24], [-1.89, 5.46, 8.3], [-1.89, 3.28, 8.88], [-1.89, 5.47, 10.56], [-3.79, 6.56, 11.12], [-7.57, -2.19, 12.18], [-7.57, -0.0, 13.54], [-7.57, -2.19, 14.59], [-1.89, 5.46, 15.14], [-7.57, -2.19, 16.86], [-1.89, 5.46, 17.41], [-1.89, 3.28, 18.46], [-1.9, 5.47, 19.86], [-3.77, 6.56, 20.85], [-7.61, -2.21, 21.48], [-7.65, -0.07, 23.2], [-7.48, -2.22, 23.73], [-2.21, 5.88, 25.14], [-1.89, 7.65, 7.24], [-1.89, -1.09, 8.3], [-3.78, 6.56, 8.88], [-1.89, -1.09, 10.56], [-3.79, 0.0, 11.12], [-1.89, 7.65, 12.18], [-1.89, 9.84, 13.54], [-1.89, 7.65, 14.59], [-1.89, -1.09, 15.14], [-1.89, 7.65, 16.86], [-1.89, -1.09, 17.41], [-3.79, 6.56, 18.46], [-1.88, -1.06, 19.87], [-3.8, 0.01, 20.84], [-1.88, 7.7, 21.45], [-0.02, 0.1, 23.2], [-1.91, 7.73, 23.67], [-1.98, -1.17, 24.65], [-5.24, 1.35, 37.56], [-1.77, 7.12, 37.55], [-7.98, 4.51, 37.55], [-1.2, -0.04, 37.13], [-6.59, 1.82, 36.79], [-8.26, 1.5, 36.79], [-7.7, 3.11, 36.79], [-8.46, 2.47, 35.31], [-6.77, 2.8, 35.31], [-7.33, 1.17, 35.31], [-6.26, -4.42, 34.77], [-2.15, 9.46, 34.32], [-1.97, -0.7, 34.32], [-1.39, 0.95, 34.32], [-2.14, 0.3, 32.86], [-0.44, 0.59, 32.87], [-2.93, 8.81, 32.86], [-7.52, 2.14, 32.38], [-3.41, 0.73, 31.87], [-7.01, -5.07, 31.87], [-2.68, 7.5, 31.87], [-5.31, 1.37, 30.44], [-1.72, 7.18, 30.44], [-7.95, 4.44, 30.44], [-1.19, -0.04, 29.95], [-6.58, 1.82, 29.47], [-8.28, 1.5, 29.46], [-7.7, 3.13, 29.46], [-8.44, 2.47, 27.99], [-6.77, 2.79, 28.0], [-7.34, 1.18, 28.0], [-6.3, -4.41, 27.48], [-2.22, 9.5, 27.23], [-1.9, -0.65, 27.19], [-1.38, 0.87, 27.2], [-3.35, 6.81, 37.56], [-5.55, -3.81, 37.55], [-4.19, 0.14, 37.55], [-6.88, -1.14, 37.13], [-4.69, 7.28, 36.79], [-4.48, -2.88, 36.79], [-3.92, -1.27, 36.79], [-4.67, -1.91, 35.31], [-2.98, -1.57, 35.31], [-5.43, 6.63, 35.31], [-4.36, 1.04, 34.77], [-5.94, -1.47, 34.32], [-7.65, -1.79, 34.32], [-7.07, -0.15, 34.32], [-7.82, -0.79, 32.86], [-6.12, -0.5, 32.87], [-6.72, -2.12, 32.86], [-3.73, -2.23, 32.38], [-1.52, 6.19, 31.87], [-5.11, 0.38, 31.87], [-6.45, -3.42, 31.87], [-3.43, 6.84, 30.42], [-5.5, -3.75, 30.42], [-4.16, 0.06, 30.42], [-6.88, -1.13, 29.96], [-4.68, 7.27, 29.41], [-4.49, -2.88, 29.41], [-3.91, -1.25, 29.41], [-4.66, -1.9, 27.94], [-2.98, -1.59, 27.94], [-5.44, 6.64, 27.94], [-4.34, 1.08, 27.49], [-6.02, -1.43, 27.2], [-7.59, -1.74, 27.21], [-7.07, -0.22, 27.24], [-7.13, -4.11, 37.56], [-3.66, 1.65, 37.55], [-2.3, 5.6, 37.55], [-4.99, 4.33, 37.13], [-0.91, 2.91, 36.79], [-2.58, 2.59, 36.79], [-2.03, 4.2, 36.79], [-2.78, 3.56, 35.31], [-1.09, 3.89, 35.31], [-1.65, 2.26, 35.31], [-2.47, 6.51, 34.77], [-4.04, 4.0, 34.32], [-5.76, 3.67, 34.32], [-5.18, 5.32, 34.32], [-5.93, 4.67, 32.86], [-4.23, 4.96, 32.87], [-4.83, 3.35, 32.86], [-1.84, 3.24, 32.38], [-7.19, 5.11, 31.87], [-3.23, 5.85, 31.87], [-4.56, 2.03, 31.87], [-7.21, -4.09, 30.43], [-3.61, 1.71, 30.43], [-2.28, 5.53, 30.43], [-4.99, 4.32, 29.95], [-0.9, 2.91, 29.44], [-2.6, 2.58, 29.44], [-2.03, 4.22, 29.44], [-2.77, 3.56, 27.97], [-1.1, 3.88, 27.97], [-1.65, 2.27, 27.97], [-2.45, 6.48, 27.49], [-4.12, 4.03, 27.2], [-5.7, 3.72, 27.23], [-5.18, 5.23, 27.18]], "relaxed_positions_A": [[-3.78, -2.18, 7.24], [-5.68, -1.09, 8.3], [-5.68, -3.28, 8.88], [-5.68, -1.09, 10.56], [-7.57, 0.0, 11.12], [-3.79, -2.19, 12.18], [-3.79, 0.0, 13.54], [-3.79, -2.19, 14.59], [-5.68, -1.09, 15.14], [-3.79, -2.19, 16.86], [-5.68, -1.09, 17.41], [-5.68, -3.28, 18.46], [-5.71, -1.1, 19.83], [-7.6, -0.02, 20.89], [-3.78, -2.19, 21.37], [-3.78, 0.03, 23.04], [-3.79, -2.19, 23.59], [-5.56, -1.12, 24.57], [-5.68, 1.1, 7.24], [-7.57, 2.19, 8.3], [-7.57, 0.0, 8.88], [-7.57, 2.19, 10.56], [-0.0, 0.0, 11.12], [-5.68, 1.09, 12.18], [-5.68, 3.28, 13.54], [-5.68, 1.09, 14.59], [-7.57, 2.19, 15.14], [-5.68, 1.09, 16.86], [-7.57, 2.19, 17.41], [-7.57, 0.0, 18.46], [-7.57, 2.18, 19.82], [-7.57, -6.52, 20.89], [-5.73, 1.08, 21.44], [-5.57, 3.25, 23.18], [-5.73, 1.05, 23.68], [-7.57, 2.18, 24.62], [-1.89, 1.1, 7.24], [-3.79, 2.19, 8.3], [-3.78, 0.0, 8.88], [-3.79, 2.19, 10.56], [-5.68, 3.28, 11.12], [-1.89, 1.09, 12.18], [-1.89, 3.28, 13.54], [-1.89, 1.09, 14.59], [-3.79, 2.19, 15.14], [-1.89, 1.09, 16.86], [-3.79, 2.19, 17.41], [-3.79, 0.0, 18.46], [-3.79, 2.18, 19.83], [-5.64, 3.26, 20.89], [-1.89, 1.14, 21.47], [-1.89, 3.28, 23.41], [-1.96, 1.03, 23.78], [-3.95, 1.65, 25.08], [-3.78, 4.38, 7.24], [-5.68, 5.46, 8.3], [-5.68, 3.28, 8.88], [-5.68, 5.47, 10.56], [-5.68, -3.28, 11.12], [-3.79, 4.37, 12.18], [-3.79, 6.56, 13.54], [-3.79, 4.37, 14.59], [-5.68, 5.46, 15.14], [-3.79, 4.37, 16.86], [-5.68, 5.46, 17.41], [-5.68, 3.28, 18.46], [-5.66, 5.44, 19.83], [-5.69, -3.29, 20.85], [-3.74, 4.35, 21.47], [-3.76, 6.54, 23.05], [-3.8, 4.47, 23.79], [-5.72, 5.58, 24.58], [-7.57, 4.38, 7.24], [-7.57, -4.37, 8.3], [-9.46, 3.28, 8.88], [-7.57, -4.37, 10.56], [-1.89, 3.28, 11.12], [-7.57, 4.37, 12.18], [-5.68, -3.28, 13.54], [-7.57, 4.37, 14.59], [-7.57, -4.37, 15.14], [-7.57, 4.37, 16.86], [-7.57, -4.37, 17.41], [-9.47, 3.28, 18.46], [-7.56, -4.38, 19.83], [-1.89, 3.28, 20.93], [-7.53, 4.34, 21.44], [-5.7, -3.29, 23.04], [-7.51, 4.35, 23.67], [-7.03, -4.28, 25.08], [-7.57, -2.18, 7.24], [-1.89, 5.46, 8.3], [-1.89, 3.28, 8.88], [-1.89, 5.47, 10.56], [-3.79, 6.56, 11.12], [-7.57, -2.19, 12.18], [-7.57, 0.0, 13.54], [-7.57, -2.19, 14.59], [-1.89, 5.46, 15.14], [-7.57, -2.19, 16.86], [-1.89, 5.46, 17.41], [-1.89, 3.28, 18.46], [-1.89, 5.47, 19.83], [-3.77, 6.55, 20.85], [-7.61, -2.21, 21.47], [-7.64, -0.07, 23.17], [-7.48, -2.22, 23.78], [-2.22, 5.86, 25.07], [-1.89, 7.65, 7.24], [-1.89, -1.09, 8.3], [-3.78, 6.56, 8.88], [-1.89, -1.09, 10.56], [-3.79, 0.0, 11.12], [-1.89, 7.65, 12.18], [-1.89, 9.84, 13.54], [-1.89, 7.65, 14.59], [-1.89, -1.09, 15.14], [-1.89, 7.65, 16.86], [-1.89, -1.09, 17.41], [-3.79, 6.56, 18.46], [-1.88, -1.07, 19.83], [-3.78, 0.02, 20.85], [-1.88, 7.7, 21.44], [-0.02, 0.1, 23.17], [-1.9, 7.72, 23.68], [-1.97, -1.18, 24.57], [-5.25, 1.36, 37.54], [-1.78, 7.12, 37.53], [-7.98, 4.52, 37.53], [-1.21, -0.04, 37.11], [-6.59, 1.83, 36.77], [-8.27, 1.5, 36.77], [-7.71, 3.11, 36.77], [-8.47, 2.47, 35.28], [-6.77, 2.8, 35.29], [-7.33, 1.17, 35.28], [-6.26, -4.41, 34.75], [-2.16, 9.47, 34.3], [-1.98, -0.69, 34.3], [-1.4, 0.95, 34.3], [-2.15, 0.31, 32.84], [-0.45, 0.6, 32.84], [-2.94, 8.82, 32.84], [-7.53, 2.15, 32.36], [-3.41, 0.73, 31.85], [-7.02, -5.07, 31.85], [-2.68, 7.51, 31.85], [-5.33, 1.38, 30.42], [-1.72, 7.19, 30.41], [-7.96, 4.44, 30.42], [-1.21, -0.03, 29.94], [-6.57, 1.81, 29.41], [-8.29, 1.49, 29.41], [-7.71, 3.14, 29.41], [-8.47, 2.48, 27.96], [-6.77, 2.81, 27.95], [-7.34, 1.17, 27.95], [-6.31, -4.39, 27.53], [-2.22, 9.5, 27.14], [-1.91, -0.64, 27.11], [-1.39, 0.88, 27.13], [-3.35, 6.82, 37.54], [-5.56, -3.81, 37.53], [-4.2, 0.15, 37.53], [-6.89, -1.13, 37.11], [-4.7, 7.29, 36.77], [-4.48, -2.87, 36.77], [-3.93, -1.26, 36.77], [-4.68, -1.9, 35.28], [-2.99, -1.57, 35.29], [-5.44, 6.64, 35.28], [-4.37, 1.05, 34.75], [-5.94, -1.46, 34.3], [-7.66, -1.78, 34.3], [-7.08, -0.14, 34.3], [-7.83, -0.78, 32.84], [-6.13, -0.49, 32.84], [-6.73, -2.11, 32.84], [-3.74, -2.22, 32.36], [-1.52, 6.2, 31.85], [-5.13, 0.38, 31.85], [-6.46, -3.41, 31.85], [-3.44, 6.85, 30.41], [-5.5, -3.74, 30.41], [-4.17, 0.06, 30.41], [-6.9, -1.12, 29.94], [-4.68, 7.28, 29.38], [-4.51, -2.88, 29.38], [-3.92, -1.23, 29.38], [-4.68, -1.89, 27.93], [-2.98, -1.57, 27.92], [-5.45, 6.63, 27.92], [-4.34, 1.09, 27.53], [-6.02, -1.43, 27.13], [-7.6, -1.73, 27.13], [-7.08, -0.21, 27.14], [-7.14, -4.11, 37.54], [-3.67, 1.66, 37.53], [-2.3, 5.61, 37.53], [-4.99, 4.33, 37.11], [-0.91, 2.92, 36.77], [-2.59, 2.59, 36.77], [-2.03, 4.21, 36.77], [-2.79, 3.57, 35.28], [-1.09, 3.9, 35.29], [-1.65, 2.27, 35.28], [-2.48, 6.52, 34.75], [-4.05, 4.0, 34.3], [-5.76, 3.68, 34.3], [-5.19, 5.32, 34.3], [-5.93, 4.68, 32.84], [-4.23, 4.97, 32.84], [-4.84, 3.35, 32.84], [-1.85, 3.24, 32.36], [-7.2, 5.11, 31.85], [-3.24, 5.85, 31.85], [-4.57, 2.05, 31.85], [-7.22, -4.08, 30.41], [-3.61, 1.72, 30.41], [-2.28, 5.53, 30.41], [-5.01, 4.33, 29.94], [-0.9, 2.91, 29.41], [-2.61, 2.58, 29.41], [-2.04, 4.23, 29.41], [-2.8, 3.57, 27.95], [-1.09, 3.9, 27.95], [-1.66, 2.26, 27.95], [-2.46, 6.47, 27.53], [-4.13, 4.03, 27.13], [-5.71, 3.72, 27.14], [-5.18, 5.25, 27.11]], "largest_force_eV_per_A": 0.07}, "run_times": ["structure search with the learned potential PET-MAD and D3 (231 atoms): 321 s on 16 vCPUs (Intel Xeon).", "r²SCAN+rVV10 potentials and edges of a bulk crystal in our DFT code (6 atoms): 11 s on 16 vCPUs (AMD EPYC).", "HSE06 band edges of a bulk crystal in our DFT code (6 atoms): 9 s on 16 vCPUs (AMD EPYC).", "r²SCAN+rVV10 relaxation of a slab in our DFT code, 3 runs (105 to 231 atoms): 44 to 416 s each on 16 vCPUs (AMD EPYC).", "r²SCAN+rVV10 single point of a slab in our DFT code (231 atoms): 209 s on 60 vCPUs (Intel Xeon).", "r²SCAN+rVV10 single point of a slab in our DFT code, 2 runs (105 to 126 atoms): 64 to 178 s each on 16 vCPUs (AMD EPYC)."]}